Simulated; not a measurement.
{"material": "amorphous Mg₄₉Si₄₃La₈ oxynitride with 8% N", "family": "silicate, aluminate and oxynitride glasses", "design": {"Al": 0, "Mg": 49, "Sr": 0, "La": 8, "Y": 0, "Sc": 0, "Ta": 0, "Ti": 0, "nitrogen": 8}, "nominal_atomic_percent": {"Mg": 20.3, "Si": 17.82, "La": 3.31, "O": 53.88, "N": 4.68}, "method": "One small cell of this glass, which a learned potential quenched from the melt. r²SCAN in the DFT code relaxed the atoms without spin, in a cell whose volume the potential had set, and HSE06 was run on the result. A gap lies between a cell's highest filled and lowest empty levels at Γ, so tail and defect states count. The formation energy is from the elements' crystals and O₂ and N₂ molecules, with no correction. The quench is many orders of magnitude faster than any real melt's, and the glass has no hydrogen or pores, so a deposited film may be denser or lighter. This composition may crystallise, unmix or lose nitrogen when it is really melted.", "check_against_measurements": "None of these values has been checked against measurements.", "atoms_in_the_cell": {"La": 2, "Mg": 17, "N": 4, "O": 44, "Si": 15}, "shows_crystalline_order": false, "formation_energy_ev_per_atom": -2.83, "r2scan_gap_ev": 3.826, "hse06_gap_ev": 4.751, "relaxation": {"converged": true, "steps": 7, "energy_change_ev": -0.071, "largest_force_left_ev_per_angstrom": 0.051}, "structure_from_the_learned_potential": {"cubic_cell_side_angstrom": 10.074, "positions_angstrom": {"La": [[0.522, 5.73, 5.039], [0.678, 10.019, 9.18]], "Mg": [[3.511, 5.942, 9.434], [1.841, 3.897, 1.584], [4.5, 4.147, 7.612], [6.818, 5.152, 9.778], [2.659, 3.176, 4.831], [9.233, 6.822, 8.573], [6.611, 6.391, 6.914], [9.727, 1.443, 2.082], [7.027, 0.905, 9.786], [0.695, 8.951, 3.505], [6.666, 0.263, 6.84], [7.805, 0.305, 4.001], [5.541, 2.748, 2.658], [3.75, 5.625, 3.462], [4.103, 0.027, 3.756], [8.458, 7.981, 1.654], [3.883, 0.582, 7.834]], "N": [[0.542, 8.283, 5.537], [4.117, 10.031, 1.731], [4.396, 7.507, 2.881], [6.629, 2.269, 4.448]], "O": [[1.445, 0.929, 1.506], [0.634, 7.072, 2.748], [7.09, 7.012, 3.445], [4.597, 2.333, 8.579], [9.114, 9.619, 2.674], [2.048, 5.676, 0.766], [2.29, 9.805, 4.412], [2.392, 8.127, 1.002], [5.396, 7.214, 5.414], [7.629, 5.719, 1.378], [0.302, 5.471, 7.717], [8.329, 3.857, 9.063], [3.25, 8.447, 6.525], [6.523, 4.477, 7.52], [9.118, 2.091, 3.837], [2.682, 4.467, 8.374], [8.418, 6.937, 6.308], [5.848, 9.45, 8.407], [4.932, 0.889, 6.137], [4.096, 2.001, 3.874], [4.401, 3.519, 5.804], [8.118, 4.609, 3.865], [2.885, 0.449, 9.497], [1.786, 0.29, 7.073], [0.57, 2.881, 8.615], [7.312, 1.793, 7.881], [6.021, 9.403, 3.969], [3.439, 2.582, 0.971], [4.922, 4.569, 9.91], [2.952, 6.165, 5.268], [2.201, 4.391, 3.416], [7.016, 6.961, 8.853], [4.799, 7.709, 0.129], [8.136, 9.611, 5.798], [7.18, 9.016, 0.487], [4.474, 6.304, 7.567], [10.022, 7.468, 0.269], [6.045, 2.346, 0.777], [8.502, 3.439, 6.162], [1.368, 3.72, 6.16], [5.608, 4.737, 2.955], [0.003, 3.425, 1.152], [8.975, 1.437, 0.045], [9.361, 8.685, 7.936]], "Si": [[8.1, 3.087, 4.58], [6.216, 8.271, 9.487], [1.908, 9.255, 5.905], [2.98, 0.909, 0.979], [7.657, 3.324, 7.571], [7.078, 5.447, 2.858], [1.212, 6.99, 1.219], [9.521, 2.963, 9.807], [5.112, 2.203, 5.195], [4.747, 2.948, 10.042], [3.925, 6.998, 6.22], [5.722, 7.835, 3.87], [1.257, 4.154, 7.725], [9.113, 8.425, 6.329], [3.98, 8.377, 1.479]]}}, "structure_relaxed_by_dft": {"cubic_cell_side_angstrom": 10.074, "positions_angstrom": {"La": [[0.504, 5.725, 5.049], [0.664, 10.053, 9.17]], "Mg": [[3.544, 5.932, 9.438], [1.841, 3.906, 1.559], [4.508, 4.134, 7.603], [6.833, 5.141, 9.778], [2.651, 3.179, 4.827], [9.248, 6.824, 8.566], [6.586, 6.392, 6.928], [9.747, 1.462, 2.102], [7.028, 0.888, 9.776], [0.704, 8.923, 3.51], [6.662, 0.266, 6.842], [7.816, 0.294, 4.008], [5.505, 2.731, 2.663], [3.728, 5.629, 3.441], [4.098, 0.014, 3.732], [8.468, 7.972, 1.675], [3.817, 0.64, 7.805]], "N": [[0.525, 8.272, 5.542], [4.139, 10.057, 1.707], [4.365, 7.525, 2.875], [6.625, 2.246, 4.473]], "O": [[1.465, 0.984, 1.506], [0.636, 7.053, 2.748], [7.083, 7.011, 3.424], [4.62, 2.333, 8.577], [9.134, 9.621, 2.676], [2.078, 5.704, 0.77], [2.304, 9.755, 4.415], [2.354, 8.188, 1.033], [5.384, 7.21, 5.392], [7.638, 5.704, 1.377], [0.339, 5.486, 7.728], [8.35, 3.875, 9.051], [3.223, 8.412, 6.55], [6.526, 4.474, 7.531], [9.118, 2.096, 3.844], [2.707, 4.459, 8.377], [8.41, 6.921, 6.343], [5.893, 9.463, 8.442], [4.919, 0.867, 6.148], [4.094, 1.982, 3.891], [4.377, 3.49, 5.82], [8.103, 4.594, 3.846], [2.867, 0.469, 9.486], [1.802, 0.299, 7.055], [0.592, 2.887, 8.636], [7.333, 1.795, 7.878], [6.022, 9.404, 3.943], [3.466, 2.6, 0.966], [4.947, 4.565, 9.909], [2.942, 6.149, 5.247], [2.204, 4.369, 3.387], [7.007, 6.954, 8.871], [4.773, 7.718, 0.12], [8.11, 9.581, 5.793], [7.179, 8.992, 0.523], [4.487, 6.288, 7.542], [10.021, 7.454, 0.276], [6.066, 2.346, 0.777], [8.507, 3.458, 6.155], [1.371, 3.732, 6.164], [5.593, 4.733, 2.948], [10.07, 3.456, 1.153], [8.972, 1.455, 0.067], [9.358, 8.699, 7.936]], "Si": [[8.085, 3.082, 4.583], [6.218, 8.271, 9.51], [1.902, 9.235, 5.906], [2.989, 0.931, 0.965], [7.67, 3.33, 7.564], [7.061, 5.438, 2.849], [1.215, 7.001, 1.223], [9.526, 2.975, 9.815], [5.096, 2.183, 5.209], [4.776, 2.946, 10.036], [3.91, 6.985, 6.199], [5.712, 7.839, 3.844], [1.275, 4.158, 7.73], [9.097, 8.417, 6.338], [3.963, 8.402, 1.474]]}}, "run_times": ["a learned potential's quench at 7 K/ps in LAMMPS, 4 melts to a run, 4 runs (398 to 401 atoms): 3,620 to 4,806 s each on 4 vCPUs (AMD EPYC, Intel Xeon).", "a learned potential's quench of 6 small cells in LAMMPS (82 atoms): 307 s on 4 vCPUs (AMD EPYC).", "r²SCAN relaxation, 6 runs (77 to 82 atoms): 19 to 91 s each on 16 vCPUs (AMD EPYC).", "r²SCAN single point, 6 runs (77 to 82 atoms): 5 to 11 s each on 16 vCPUs (AMD EPYC, Intel Xeon).", "HSE06 single point, 6 runs (77 to 82 atoms): 11 to 69 s each on 16 vCPUs (AMD EPYC, Intel Xeon)."]}